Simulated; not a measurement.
{"property": "nucleation of a metal on a surface: a small cluster, flat against heaped", "metal": "Ti", "atoms": 2, "substrate": "bare Si(100), with buckled dimers (p(2×2))", "series": ["Ti clusters on bare Si(100), with buckled dimers (p(2×2)), by the number of atoms", "Clusters of 2 atoms on bare Si(100), with buckled dimers (p(2×2)), by the metal", "Clusters of 2 Ti atoms, by the substrate"], "slab": "The slab was cut from the bulk crystal, with 7 atomic layers and an H-capped back. The lowest 2 layers and their H are held. Its cell has 72 atoms. The p(2×2) buckling stands in for the real face's closely related c(4×2).", "method": "Plane-wave PAW DFT, with a dipole correction, a 2×2 k-mesh shifted off Γ and 0.03 eV of Gaussian smearing, from which the energies are extrapolated to none. r²SCAN+rVV10 (cutoff 510 eV) chose the structures. PBEsol (510 eV) and rev-vdW-DF2 (510 eV) relaxed those again wherever they give a value, with no wider search. All are on r²SCAN+rVV10's lattice. HSE06+D3(BJ) (510 eV) gives single points on r²SCAN+rVV10's structures. In the DFT code each final energy had a search for lower electronic states with collinear spins, which doesn't try every magnetic order. There is no spin–orbit, zero-point or thermal term, and no vibrations were calculated. The free atom is in each method's lowest state, which needn't be the real atom's.", "search": "The learned potentials PET-MAD-S v1.6.0 and PET-OMat-S v1.0.0 (with D3) and a third one relaxed 350 random, grown and altered starts, and any that split or came within 4.3 Å of its periodic image was dropped. r²SCAN+rVV10 at 450 eV on a 1×1 k-mesh shifted off Γ began to relax 11 of their low structures, and went on with 5, of which 3 had the full settings. A potential also chose some of the relaxations' steps, but every structure here ends on DFT's own forces (at most 0.06 eV/Å, or 0.08 in the other relaxed methods).", "definitions": "A cluster is heaped if an atom sits on top of others, or stands over 1.2 Å above one and clearly further from the slab, so an upright one counts. Any other is called flat, and can be tilted, puckered or even three-dimensional. Either may be a saddle. One under which a bond of the slab has parted counts apart, as reacted. Reactions, alloying and defects weren't searched for. But for their difference, the energies are of the lower of flat and heaped, and a positive binding is a gain.", "known_errors": "This method missed our own marks against measurements. In r²SCAN+rVV10, dimers' binding on metals had a median error of 47% (0.09 eV; always guessing the measured median gives 34%), too strong in 6 of 14, with the right sign in 10 of 11 changes over 0.1 eV. Lone atoms' binding, nearly all on metals, had a median error of 26% (0.53 eV; always guessing the measured median gives 15%), too strong in 21 of 26, with the right sign in 48 of 62 changes over 0.1 eV. Whether the flat cluster of six is the lower gave the observed wetting in 50 of 59 pairs, and wrongly said 'wets' in 9 and 'does not wet' in 0, while guessing that metals alone are wetted gets 50. No nitride, silica or passivated face was among these. A search of twice the effort from another seed, on 25 random pairs of this sort, ended over 0.1 eV lower for 8 of 129 structures and as much higher for 1 (by at most 1.2 eV, or 11% of that one's binding against free atoms). It found 6 forms that the first hadn't, and missed 3. With a denser mesh (and a metal one layer thicker) or a wider sheet, the binding per atom of 12 clusters of four against free atoms moved by at most 0.09 eV (2%). Heaped less flat moved by at most 0.11 eV (10% of its mean size), but for one case whose new search missed the lowest heap, by 2.0 eV.", "doubts": ["Some of these results are doubtful; see the notes after them."], "note": "Its flat form's atoms differ in height by 1.3 Å, so that form isn't a level layer.", "energies_eV": {"binding per atom, against lone adatoms": {"r²SCAN+rVV10": -0.41, "PBEsol": -0.48, "rev-vdW-DF2": -0.5, "HSE06+D3(BJ)": -0.12}, "binding of the last atom, against a lone adatom": {"r²SCAN+rVV10": -0.82, "PBEsol": -0.95, "rev-vdW-DF2": -1.0, "HSE06+D3(BJ)": -0.24}, "energy per atom over the bulk metal": {"r²SCAN+rVV10": 0.2, "PBEsol": 0.32, "rev-vdW-DF2": 0.47}, "binding per atom, against free atoms": {"r²SCAN+rVV10": 4.68, "PBEsol": 5.5, "rev-vdW-DF2": 4.91, "HSE06+D3(BJ)": 4.41}}, "agreement_on_the_sign": {"binding per atom, against lone adatoms": "all 4 methods agree"}, "forms_not_found": {"heaped": "The potentials' search gave no heaped structure, so DFT tried none."}, "reacted_over_the_lowest_intact_in_r²SCAN+rVV10_eV": -0.78, "structures_in_r²SCAN+rVV10": {"surface_cell_ang": [[10.87, 0.0], [0.0, 10.87]], "flat": {"shape": "a line", "raised_atoms": 0, "distances_between_neighbours_ang": [2.76], "each_atom's_nearest_in_the_slab_ang": ["Si 2.67, Si 2.69, Si 2.74, Si 2.75", "Si 2.58, Si 2.59, Si 2.61, Si 2.65, Si 2.71, Si 2.72"], "heights_over_the_clean_slab's_highest_atom_but_H_ang": [0.17, -1.15], "largest_move_of_a_slab_atom_but_H_ang": 0.83, "bader_charge_e": 2.28, "atoms'_Hirshfeld_moments_muB": [1.3, -0.3], "moment_of_the_cell_muB": 0.0, "highest_filled_and_lowest_empty_level_on_the_mesh_from_the_vacuum_eV": [-4.88, -4.37], "binding_within_the_cluster_lifted_off_and_frozen_eV": 1.28, "binding_of_that_frozen_cluster_to_the_slab_eV": 8.07, "distance_to_its_periodic_image_ang": 9.4, "atoms_from_its_middle_ang": ["Ti -0.86 -0.86 0.66", "Ti 0.86 0.86 -0.66"], "nearest_slab_atoms_ang": ["Si 2.60 -0.77 0.32", "Si -0.81 2.60 0.29", "Si -0.44 -0.45 -2.51", "Si 2.39 2.38 -2.21", "Si -3.40 -0.10 0.34", "Si -0.13 -3.42 0.32", "Si -1.80 0.97 -1.16", "Si 0.97 -1.81 -1.15", "Si 0.85 3.78 -0.97", "Si 3.81 0.86 -0.97", "Si 1.00 0.98 -3.70"]}, "reacted": {"shape": "a line", "distances_between_neighbours_ang": [3.3], "each_atom's_nearest_in_the_slab_ang": ["Si 2.47, Si 2.47, Si 2.47, Si 2.48, Si 2.58, Si 2.60", "Si 2.47, Si 2.47, Si 2.47, Si 2.48, Si 2.58, Si 2.60"], "heights_over_the_clean_slab's_highest_atom_but_H_ang": [-0.08, -0.08], "slab_bonds_parted": {"Si–Si": 1}, "largest_move_of_a_slab_atom_but_H_ang": 1.22, "atoms'_Hirshfeld_moments_muB": [0.0, 0.0], "moment_of_the_cell_muB": 0.0, "highest_filled_and_lowest_empty_level_on_the_mesh_from_the_vacuum_eV": [-5.14, -4.68], "distance_to_its_periodic_image_ang": 8.9, "atoms_from_its_middle_ang": ["Ti -1.17 -1.17 0.00", "Ti 1.17 1.17 0.00"], "nearest_slab_atoms_ang": ["Si -1.74 -3.57 -0.02", "Si 3.57 1.74 -0.02", "Si -3.57 -1.75 -0.05", "Si 1.75 3.57 -0.05", "Si -2.69 0.06 -1.52", "Si -0.06 2.69 -1.52", "Si 2.70 -0.08 -1.50", "Si 0.08 -2.70 -1.50", "Si 1.40 -1.40 0.00", "Si -1.42 1.42 -0.01", "Si 1.32 1.30 -2.86", "Si -1.30 -1.32 -2.86"]}}, "states_in_HSE06+D3(BJ)": {"flat": {"moment_of_the_cell_muB": 0.0, "highest_filled_and_lowest_empty_level_on_the_mesh_from_the_vacuum_eV": [-5.03, -4.21]}, "clean slab": {"band_edges_from_the_vacuum_on_a_2x2_mesh_through_Gamma_eV": [-5.52, -4.79]}}, "lone_adatom": {"binding_against_the_free_atom_eV": {"r²SCAN+rVV10": 5.09, "PBEsol": 5.98, "rev-vdW-DF2": 5.41, "HSE06+D3(BJ)": 4.53}, "in_r²SCAN+rVV10": {"each_atom's_nearest_in_the_slab_ang": ["Si 2.40, Si 2.40, Si 2.42, Si 2.42, Si 2.65, Si 2.65"], "heights_over_the_clean_slab's_highest_atom_but_H_ang": [0.37], "largest_move_of_a_slab_atom_but_H_ang": 0.65, "bader_charge_e": 1.27, "atoms'_Hirshfeld_moments_muB": [0.0], "moment_of_the_cell_muB": 0.0, "highest_filled_and_lowest_empty_level_on_the_mesh_from_the_vacuum_eV": [-5.08, -4.49]}}, "free_atom's_unpaired_electrons": {"r²SCAN+rVV10": 4.0, "PBEsol": 4.0, "rev-vdW-DF2": 3.5, "HSE06+D3(BJ)": 2.0}, "bulk_metal_cohesive_energy_eV": {"r²SCAN+rVV10": 4.88, "PBEsol": 5.82, "rev-vdW-DF2": 5.38}, "clean_slab_in_r²SCAN+rVV10": {"band_edges_from_the_vacuum_on_a_2x2_mesh_through_Gamma_eV": [-5.36, -4.98]}, "notes_on_the_results": {"doubts": ["Under the flat cluster, a slab atom over 4.5 Å away moved by 0.8 Å, so its energy may include a change of the surface itself.", "An atom of the flat cluster lies 1.1 Å below the slab's highest atom but H, and so in the surface or a hollow of it.", "The lone adatom is only metastable. A separate search found one that stretches or opens a bond of the surface, and is more strongly bound by 0.25 eV in PBEsol (4% of its binding) and 0.10 eV in rev-vdW-DF2 (2% of its binding).", "With 2 Ti a reacted structure lies lower in r²SCAN+rVV10, so the intact ones that the energies use are only metastable.", "The program questioned the state or energy of the lone adatom in HSE06+D3(BJ) (dispersion_reference_change), the flat cluster in HSE06+D3(BJ) (unconfirmed_state) and the clean slab in HSE06+D3(BJ) (dispersion_reference_change)."]}, "run_times": ["relaxations with a learned potential, and not DFT, 5 runs (73 to 74 atoms): 1 to 17 s each on one shared H100.", "search for a cluster's structures on the learned potential PET-MAD-S v1.6.0, 2 runs (73 to 74 atoms): 182 to 385 s each on 8 vCPUs (AMD EPYC, Intel Xeon).", "search for a cluster's structures on the learned potential PET-OMat-S v1.0.0, 2 runs (73 to 74 atoms): 87 to 329 s each on 8 vCPUs (Intel Xeon).", "r²SCAN+rVV10 points of a first look at a cluster, in the DFT code, 9 runs (73 to 74 atoms): 75 to 247 s each on 8 vCPUs (AMD EPYC, AMD EPYC 9755, Intel Xeon).", "r²SCAN+rVV10 points of a first look at a cluster (first steps chosen on PET-MAD-S v1.6.0, corrected to them), in the DFT code, 5 runs (73 to 74 atoms): 99 to 239 s each on 8 vCPUs (AMD EPYC, AMD EPYC 9755, Intel Xeon).", "r²SCAN+rVV10 points of a first look at a cluster (first steps chosen on PET-OMat-S v1.0.0, corrected to them), in the DFT code, 4 runs (73 to 74 atoms): 124 to 241 s each on 8 vCPUs (AMD EPYC, AMD EPYC 9755, Intel Xeon).", "r²SCAN+rVV10 points that relax a cluster (first steps chosen on PET-OMat-S v1.0.0, corrected to them), in the DFT code, 3 runs (74 atoms): 78 to 418 s each on 8 vCPUs (AMD EPYC 9755, Intel Xeon).", "r²SCAN+rVV10 points that relax a cluster (first steps chosen on PET-MAD-S v1.6.0, corrected to them), in the DFT code, 2 runs (73 to 74 atoms): 48 to 180 s each on 8 vCPUs (AMD EPYC, AMD EPYC 9755).", "r²SCAN+rVV10 points that relax a cluster, in the DFT code (74 atoms): 238 s on 8 vCPUs (Intel Xeon).", "r²SCAN+rVV10 points that relax a cluster, with the search for lower states (first steps chosen on PET-OMat-S v1.0.0, corrected to them), in the DFT code, 2 runs (74 atoms): 177 to 307 s each on 16 vCPUs (AMD EPYC).", "r²SCAN+rVV10 points that relax a cluster, with the search for lower states (first steps chosen on PET-MAD-S v1.6.0, corrected to them), in the DFT code, 2 runs (73 to 74 atoms): 424 to 991 s each on 16 vCPUs (AMD EPYC 9755, Intel Xeon).", "PBEsol points that relax a cluster, with the search for lower states (first steps chosen on PET-OMat-S v1.0.0, corrected to them), in the DFT code (74 atoms): 385 s on 16 vCPUs (Intel Xeon Platinum 8488C).", "rev-vdW-DF2 points that relax a cluster, with the search for lower states (first steps chosen on PET-OMat-S v1.0.0, corrected to them), in the DFT code (74 atoms): 344 s on 16 vCPUs (Intel Xeon 6975P-C).", "HSE06+D3(BJ) single point of a cluster on its slab, with the search for lower states, in the DFT code, 2 runs (73 to 74 atoms): 971 to 4,422 s each on 32 vCPUs (AMD EPYC 9755).", "r²SCAN+rVV10 single points of a cluster lifted off its slab, with the search for lower states, in the DFT code (2 atoms): 308 s on 8 vCPUs (AMD EPYC 9755).", "r²SCAN+rVV10 relaxation of a clean slab (72 atoms): 71 s on 16 vCPUs (AMD EPYC).", "test of whether clusters break a slab's bonds, on the learned potential PET-MAD-S v1.6.0 (76 atoms): 98 s on 4 vCPUs (Intel Xeon).", "test of whether clusters break a slab's bonds, on the learned potential PET-OMat-S v1.0.0 (76 atoms): 113 s on 4 vCPUs (Intel Xeon).", "drawing of a cluster's random starts, 14 runs (73 to 78 atoms): 1 to 2 s each on 4 vCPUs (AMD EPYC, Intel Xeon).", "PBEsol relaxation of a clean slab, 2 runs (72 atoms): 16 to 53 s each on 16 vCPUs (AMD EPYC).", "PBEsol points that relax a cluster, with the search for lower states (first steps chosen on PET-MAD-S v1.6.0, corrected to them), in the DFT code (73 atoms): 101 s on 16 vCPUs (AMD EPYC).", "rev-vdW-DF2 relaxation of a clean slab, 2 runs (72 atoms): 32 to 65 s each on 16 vCPUs (AMD EPYC).", "rev-vdW-DF2 points that relax a cluster, with the search for lower states (first steps chosen on PET-MAD-S v1.6.0, corrected to them), in the DFT code (73 atoms): 163 s on 16 vCPUs (Intel Xeon).", "r²SCAN+rVV10 single point of a clean slab, with the search for lower states, in the DFT code (72 atoms): 67 s on 16 vCPUs (AMD EPYC).", "r²SCAN+rVV10 states of a free atom in the DFT code (1 atoms): 75 s on 8 vCPUs (AMD EPYC).", "r²SCAN+rVV10 relaxation of a bulk metal in the DFT code (2 atoms): 17 s on 8 vCPUs (AMD EPYC).", "r²SCAN+rVV10 single point of a clean slab, for its band edges, in the DFT code (72 atoms): 10 s on one H200.", "PBEsol single point of a clean slab, with the search for lower states, in the DFT code (72 atoms): 50 s on 16 vCPUs (AMD EPYC).", "PBEsol states of a free atom in the DFT code (1 atoms): 69 s on 8 vCPUs (AMD EPYC).", "PBEsol relaxation of a bulk metal in the DFT code (2 atoms): 9 s on 8 vCPUs (AMD EPYC).", "rev-vdW-DF2 single point of a clean slab, with the search for lower states, in the DFT code (72 atoms): 58 s on 16 vCPUs (AMD EPYC).", "rev-vdW-DF2 states of a free atom in the DFT code (1 atoms): 124 s on 8 vCPUs (AMD EPYC).", "rev-vdW-DF2 relaxation of a bulk metal in the DFT code (2 atoms): 12 s on 8 vCPUs (AMD EPYC).", "HSE06+D3(BJ) single point of a clean slab, with the search for lower states, in the DFT code (72 atoms): 29 s on one H100.", "HSE06+D3(BJ) states of a free atom in the DFT code (1 atoms): 41 s on 8 vCPUs (AMD EPYC).", "HSE06+D3(BJ) single point of a clean slab, for its band edges, in the DFT code (72 atoms): 12 s on one H200."]}